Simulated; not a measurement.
{"subject": "The ideal tensile strength of the Σ5 (310)[001] symmetric tilt boundary of Cu (fcc), with Co in place of Cu", "series": ["Tensile strength of the Σ5 (310)[001] symmetric tilt boundary of Cu (fcc) with guests, at 4.9 atoms per nm²", "Tensile strength of grain boundaries of Cu (fcc) with Co"], "method": "Plane-wave PAW DFT in VASP 6.6.1 (our patched build, which its runs name), at 0 K, without vibrations or spin–orbit coupling. A periodic bicrystal is stretched along its boundaries' normal, with its width held at the bulk's and no shear strain, and its atoms are relaxed at each step. The strength is the highest normal stress on that path. r²SCAN, PBEsol and RPBE each have a path of their own, on their own lattice and with their own random shaking. The cell is too small for a crack or a dislocation to start locally, so this is an ideal strength, far above a real one. The cell has 40 sites, is 3.6 Å across at its narrowest, and has two equivalent boundaries about 12 Å apart. Their starting form was proposed by a search on potentials, relaxed by DFT in our DFT code, and scaled to VASP's lattice. Strains count from that clean cell's height. Each boundary has one Co atom for every 0.20 nm², started at the site that was lowest for it in a wider cell, though another may be lower at this coverage. Whether so much would gather there isn't tested. A large guest's path starts compressed, and that of a small one on a site may start stretched. The clean boundary is pulled in the same cell, which may be wider than its smallest repeat, and so weaker. The steps are of 3% strain, until the stress has fallen by a fifth, or for three steps after its highest. A bicrystal goes on past such a fall while it has slid more than it has opened, and for up to six steps after its highest while its stress is rising again. Two more, of 1.5% and 0.75%, then start from the highest point so far, and from any earlier peak that it fell a fifth from. Each step's start is shaken by 0.02 Å, and relaxed without symmetry, by an optimiser of ours, to 0.008 eV/Å, or until its stress is 30% under the highest. So a stress that is marked as not fully relaxed shows only where we stopped, and might have fallen to nothing. No test for saddles follows, and the highest point usually lies slightly past an instability. The datasets are Co and Cu, the cutoff is 450 eV, and the Gaussian smearing is 0.15 eV. The bicrystal's mesh is 8×5×1. Stresses are corrected for the basis's own (Pulay) stress, which was found from the bulk's energies, and is +0.9 GPa in r²SCAN. The k-points that are listed for the lattice's runs are counted before the crystal's symmetry reduced them. At each step the guests start with large parallel moments, from a rough run with a Hubbard U, which the path itself doesn't have.", "known_errors": "In our tests, other shaking and a finer k-mesh changed 15 strengths of six boundaries by a median 2%, but one by over 10% (Cu with Bi), and moved Cu's stresses before the peak by up to 9% of its strength, and Al's by about 5%. Merely rerunning an Ir boundary that rearranges changed its strength by up to 12%. Doubling the cell's narrow side lowered the strength of Mo's Σ5 (310) by 11%, and made the Σ3 (111) of Mo and W give way sooner too, but didn't change that of NiAl's Σ5 (310). A second code, our DFT code, with the unstretched cell's height and shear relaxed, gave seven r²SCAN strengths from 5% lower to 0.5% higher. ", "lab_check": "This sort passed its lab check, of the sign of a guest's effect in metals, but with no margin. By the median of two or three boundaries, r²SCAN had the right sign for 36 of 37 pairs of guest and metal that mechanical tests find embrittled, and for 4 of 6 that they find strengthened. Three of those six changes are within 2% of zero, and it wrongly has Th weaken Ir by about 30%. Two more pairs had too few values. Most of the measurements are loose, and the strengths' sizes are unchecked.", "doubts": ["Some of these results are doubtful; see the notes after them."], "the_clean_boundary": {"strain_percent_and_stress_GPa": {"r²SCAN": [[0.0, 1.0], [3.0, 5.9], [6.0, 10.0], [9.0, 12.5], [12.0, 15.1], [15.0, 17.3], [15.75, 17.5], [16.5, 10.7, "not fully relaxed"], [18.0, 11.9, "not fully relaxed"], [21.0, 11.5, "not fully relaxed"], [24.0, 10.8, "not fully relaxed"]], "PBEsol": [[0.0, 0.9], [3.0, 6.2], [6.0, 10.4], [9.0, 13.7], [12.0, 16.0], [15.0, 18.0], [16.5, 18.6], [17.25, 11.4, "not fully relaxed"], [18.0, 12.5, "not fully relaxed"]], "RPBE": [[0.0, 0.6], [3.0, 4.5], [6.0, 7.5], [9.0, 9.6], [12.0, 11.4], [15.0, 12.7], [15.75, 12.6], [16.5, 8.4, "not fully relaxed"], [18.0, 8.3, "not fully relaxed"]]}, "strength_GPa": {"r²SCAN": 17.5, "PBEsol": 18.6, "RPBE": 12.7}, "r²SCAN_at_the_highest_stress": {"mean_sideways_stress_GPa": 12.2, "shear_stress_on_the_plane_GPa": 0.0}, "r²SCAN_structures": {"most_stretched_bond": {"atoms": "Cu–Cu", "length_A": {"at_0_percent": 2.89, "at_the_highest_stress": 4.15}, "its_nearer_atom_from_a_boundary_A": 0.0}, "roomiest_hole": {"at_0_percent": {"radius_to_the_nearest_nucleus_A": 2.0, "that_atom's_first_distance_from_a_boundary_A": 2}, "at_the_highest_stress": {"radius_to_the_nearest_nucleus_A": 2.2, "that_atom's_first_distance_from_a_boundary_A": 1}, "at_24_percent_not_fully_relaxed": {"radius_to_the_nearest_nucleus_A": 3.0, "that_atom's_first_distance_from_a_boundary_A": 2}}, "largest_sideways_slip_between_neighbours_A": {"at_the_highest_stress": 0.2, "at_24_percent_not_fully_relaxed": 2.2}}}, "the_boundary_with_Co": {"strain_percent_and_stress_GPa": {"r²SCAN": [[0.0, 1.0], [3.0, 5.9], [6.0, 10.2], [9.0, 13.4], [12.0, 15.7], [15.0, 17.6]], "PBEsol": [[0.0, 1.6], [3.0, 6.9], [6.0, 11.2], [9.0, 14.6], [12.0, 16.6], [15.0, 18.7], [18.0, 20.1], [19.5, 20.6], [20.25, 14.4, "not fully relaxed"], [21.0, 13.9, "not fully relaxed"]], "RPBE": [[0.0, 1.0], [3.0, 4.9], [6.0, 8.1], [9.0, 10.4], [12.0, 12.6], [15.0, 13.2], [15.75, 13.4], [16.5, 9.0, "not fully relaxed"], [18.0, 9.1, "not fully relaxed"]]}, "last_stress_before_it_first_gave_way_GPa": {"RPBE": 8.1}, "strength_GPa": {"PBEsol": 20.6, "RPBE": 13.4}}, "result": {"strength_GPa": {"PBEsol": 20.6, "RPBE": 13.4}, "change_from_the_clean_boundary_percent": {"PBEsol": 10.9, "RPBE": 5.3}, "agreement": "The methods span 35% of the highest strength. In PBEsol it's stronger than the clean boundary. In RPBE it's within 10% of the clean boundary, which is too close to tell. In RPBE a boundary rearranged before its highest stress, so that comparison is less sure."}, "structure": {"about": "The bicrystal at its highest stress, relaxed in PBEsol, in Cartesian Å. Its boundaries began near 0.5 and 0.0 of its height.", "cell": [[3.569, 0.0, 0.0], [0.0, 5.643, 0.0], [0.0, 0.0, 27.755]], "atoms": ["Cu 0.88 0.76 0.02", "Cu 0.88 2.97 1.48", "Cu 2.67 1.26 2.04", "Cu 0.88 5.25 2.63", "Cu 2.67 3.58 3.34", "Cu 0.88 1.89 4.00", "Cu 2.67 0.21 4.64", "Cu 0.88 4.18 5.31", "Cu 2.67 2.51 5.94", "Cu 0.88 0.83 6.59", "Cu 2.67 4.79 7.27", "Cu 0.88 3.11 7.91", "Cu 2.67 1.44 8.55", "Cu 0.88 5.41 9.21", "Cu 2.67 3.73 9.85", "Cu 0.88 2.04 10.52", "Cu 2.67 0.37 11.23", "Cu 0.88 4.36 11.82", "Cu 2.67 2.65 12.38", "Cu 2.67 4.86 13.83", "Cu 2.67 2.32 15.00", "Cu 0.88 4.12 15.87", "Cu 2.67 0.20 16.57", "Cu 0.89 1.92 17.19", "Cu 2.67 3.61 17.81", "Cu 0.88 5.32 18.49", "Cu 2.67 1.38 19.15", "Cu 0.89 3.09 19.83", "Cu 2.67 4.79 20.48", "Cu 0.88 0.85 21.14", "Cu 2.67 2.55 21.79", "Cu 0.89 4.26 22.47", "Cu 2.67 0.32 23.13", "Cu 0.89 2.03 23.81", "Cu 2.67 3.72 24.43", "Cu 0.89 5.44 25.05", "Cu 2.67 1.52 25.75", "Cu 0.88 3.33 26.62", "Co 0.88 0.99 13.07", "Co 2.67 4.63 0.78"]}, "notes_on_the_results": {"doubts": ["In r²SCAN, the boundary with Co gave no value. An electronic loop didn't converge.", "In RPBE, the boundary with Co has a step that didn't converge, so its highest stress is less sure.", "In RPBE, the boundary with Co gave way in part before its highest stress, so that is a rearranged structure's, and may depend much on the steps and the shaking."]}, "run_times": ["r²SCAN stresses of the perfect crystal, for its lattice, in VASP (1 atoms): 138 s on 16 vCPUs (AMD EPYC).", "PBEsol stresses of the perfect crystal, for its lattice, in VASP (1 atoms): 50 s on 16 vCPUs (AMD EPYC).", "RPBE stresses of the perfect crystal, for its lattice, in VASP (1 atoms): 86 s on 16 vCPUs (AMD EPYC).", "r²SCAN relaxation in VASP, 18 runs (40 atoms): 963 to 25,832 s each on 32 vCPUs (AMD EPYC, Intel Xeon).", "PBEsol relaxation in VASP, 19 runs (40 atoms): 345 to 6,182 s each on 32 vCPUs (AMD EPYC, Intel Xeon).", "RPBE relaxation in VASP, 19 runs (40 atoms): 759 to 17,346 s each on 32 vCPUs (AMD EPYC, Intel Xeon)."]}